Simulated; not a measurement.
{"subject": "Diffusion of N as an interstitial along the (211) twin boundary of CuAl2 (θ phase)", "series": ["Interstitials diffusing along the (211) twin boundary of CuAl2 (θ phase), in which the moving element changes", "Diffusion of N as an interstitial along grain boundaries of CuAl2 (θ phase), in which the boundary changes"], "method": "Plane-wave PAW r²SCAN in our DFT code, at a cutoff of 510 eV, with no spin–orbit coupling, zero-point energy, tunnelling or entropy. The periodic cell has 144 sites and one defect, 8.4 Å from its images. Its size is fixed, as are the atoms at its second boundary, 14.1 Å away. The perfect crystal's cell has 96 sites, and meshes that are about as dense. A learned potential proposed the defect's forms and the hops between them, some of several atoms at once, within about 4.5 Å of the boundary. An optimiser of ours then relaxed on r²SCAN's forces the forms that might be lowest, and the forms and saddles of the lowest routes, aiming at 0.03 eV/Å, on 5 k-points and with a Gaussian smearing of 0.25 eV. Those runs had no spin. Hops in which atoms pass from site to site in a ring round the cell, or that take an antisite about half its width from the rest of the defect, were left out. Each relaxed hop was traced from end to end, in steps that move no atom by more than about 1 Å, so a short one may have no points but its ends and its top. No frequencies were calculated. Each energy is a single point on 27 k-points, with a search for lower electronic states, extrapolated from a smearing of 0.15 eV. There the program solves a few k-points and interpolates to the rest, and the search's trials take a coarser mesh. The other methods are such single points on r²SCAN's deciding structures, on 27 k-points, scaled to their own volume of CuAl2: PBEsol (480 eV, lengths × 1.0011) and RPBE (480 eV, lengths × 1.0199). Lengths, charges and moments are r²SCAN's. A route is a chain of hops that carries N on without end, at least partly along the named direction, and its migration barrier is its highest point over that defect's lowest form. Each migration barrier counts from the lowest state in its own cell, so where the boundary binds the mover it can have a higher one than the crystal and still carry more.", "known_errors": "In random cases without a gap, a second search, twice as hard and on another potential, changed the easiest direction's value by 0.03 eV on average (2% of the mean value), and by over 0.1 eV in 4 of 32, and the other direction's by 0.02 eV on average (1% of the mean value), and by over 0.1 eV in 3 of 32. In tests, mostly of metals' grain boundaries, a new search in a cell of about twice the area changed the easiest direction's value by 0.15 eV on average (8% of the mean value), and by over 0.1 eV in 7 of 12, and the other direction's by 0.13 eV on average (6% of the mean value), and by over 0.1 eV in 3 of 11. One ordered boundary or interface at 0 K isn't a real one, which is more disordered and has many routes.", "lab_check": "Too few measurements could be compared to pass or fail our migration barriers in conducting compounds. The mean error of r²SCAN was 1.56 eV for 3 loosely measured activation energies of guests in films of TiN (205% of their size, with all of ours too high). Such measurements disagree widely, and a film may have open gaps between its grains.", "clean_boundary": {"method": "r²SCAN", "crystal": "θ phase", "disorientation_deg": 68.16, "energy_J_m2": 0.283, "excess_volume_A": -0.0, "work_of_separation_J_m2": 2.2, "roomiest_hole_radius_A": 2.11, "roomiest_hole_radius_in_the_bulk_A": 1.85, "repeat_in_coincidence_cells": 1, "found_by": "A search of 873 trials on interatomic potentials, ranked by the learned PET-MAD, varied the grains' slide, the boundary's number of atoms and its repeat, at the crystal's composition. r²SCAN relaxed the lowest candidates, and this is the lowest of those that ended soundly, or the simplest that ties with it."}, "in_the_perfect_crystal": [{"defect": "N as an interstitial", "searched": {"PET-MAD": {"starts": 27, "forms": 2, "paths": 62}, "r²SCAN": {"forms": 1, "paths": 1, "further_tops_looked_at": 2}}, "forms": [{"form": "A", "N": {"neighbours_A": {"Al": [1.89, 1.89, 1.89, 1.89]}, "next_atom_beyond_those_A": 3.09, "Voronoi_volume_A3": 10.2}, "over_the_lowest_form_eV": {"r²SCAN": 0.0}}], "main_hops": [{"hop": 1, "between_forms": ["A", "A"], "atoms_that_move_A": [["N", 2.4]], "N_at_the_top": {"neighbours_A": {"Al": [1.88, 1.88, 1.92]}, "next_atom_beyond_those_A": 2.34, "Voronoi_volume_A3": 9.9, "Bader_charge_e": -2.47}, "top_over_its_two_ends_eV": {"r²SCAN": [1.77, 1.77]}, "top_over_the_lowest_form_eV": {"r²SCAN": 1.77}}], "lowest_route_in_any_direction": {"hops_in_a_repeat": 2, "repeat_A": 4.8, "highest_hop": 1, "migration_barrier_eV": {"r²SCAN": 1.77, "PBEsol": 1.55, "RPBE": 1.49}}}], "at_the_boundary": [{"defect": "N as an interstitial", "searched": {"PET-MAD": {"starts": 224, "forms": 35, "paths": 327}, "r²SCAN": {"forms": 4, "paths": 4, "further_tops_looked_at": 1}}, "forms": [{"form": "A", "N": {"height_A": 0.42, "neighbours_A": {"Al": [1.85, 1.86, 1.86, 1.92]}, "next_atom_beyond_those_A": 3.05, "Voronoi_volume_A3": 10.5}, "over_the_lowest_form_eV": {"r²SCAN": 0.0}}, {"form": "B", "N": {"height_A": 1.55, "neighbours_A": {"Al": [1.87, 1.89, 1.89, 1.89]}, "next_atom_beyond_those_A": 3.13, "Voronoi_volume_A3": 10.4}, "over_the_lowest_form_eV": {"r²SCAN": 0.26}}, {"form": "C", "N": {"height_A": 0.45, "neighbours_A": {"Al": [1.85, 1.85, 1.93, 2.02]}, "next_atom_beyond_those_A": 2.86, "Voronoi_volume_A3": 10.6}, "over_the_lowest_form_eV": {"r²SCAN": 0.81}}, {"form": "D", "N": {"height_A": 0.54, "neighbours_A": {"Al": [1.86, 1.92, 1.93, 1.97], "Cu": [2.13]}, "next_atom_beyond_those_A": 3.17, "Voronoi_volume_A3": 9.6}, "over_the_lowest_form_eV": {"r²SCAN": 1.07}}], "main_hops": [{"hop": 1, "between_forms": ["C", "A"], "atoms_that_move_A": [["N", 1.05]], "N_at_the_top": {"height_A": 0.39, "neighbours_A": {"Al": [1.81, 1.81, 1.86]}, "next_atom_beyond_those_A": 2.53, "Voronoi_volume_A3": 11.3}, "top_over_its_two_ends_eV": {"r²SCAN": [0.16, 0.97]}, "top_over_the_lowest_form_eV": {"r²SCAN": 0.97}}, {"hop": 2, "between_forms": ["C", "B"], "atoms_that_move_A": [["N", 1.39]], "N_at_the_top": {"height_A": 0.8, "neighbours_A": {"Al": [1.86, 1.87, 1.92, 2.12]}, "next_atom_beyond_those_A": 2.77, "Voronoi_volume_A3": 10.8}, "top_over_its_two_ends_eV": {"r²SCAN": [0.38, 0.93]}, "top_over_the_lowest_form_eV": {"r²SCAN": 1.19}}, {"hop": 3, "between_forms": ["D", "B"], "atoms_that_move_A": [["N", 1.9]], "N_at_the_top": {"height_A": 0.92, "neighbours_A": {"Al": [1.88, 1.91, 1.95, 2.01]}, "next_atom_beyond_those_A": 2.49, "Voronoi_volume_A3": 9.9}, "top_over_its_two_ends_eV": {"r²SCAN": [0.18, 1.0]}, "top_over_the_lowest_form_eV": {"r²SCAN": 1.26}}, {"hop": 4, "between_forms": ["A", "D"], "atoms_that_move_A": [["N", 2.82]], "N_at_the_top": {"height_A": 0.18, "neighbours_A": {"Al": [1.81, 1.82, 1.85]}, "next_atom_beyond_those_A": 2.58, "Voronoi_volume_A3": 10.7}, "top_over_its_two_ends_eV": {"r²SCAN": [1.68, 0.61]}, "top_over_the_lowest_form_eV": {"r²SCAN": 1.68}}], "lowest_route_along_[01-1]": {"hops_in_a_repeat": 4, "repeat_A": {"[01-1]": 0.84, "normal to [01-1]": 4.8}, "highest_hop": 4, "migration_barrier_eV": {"r²SCAN": 1.68, "PBEsol": 1.55, "RPBE": 1.45}}, "lowest_route_along_the_normal_to_[01-1]": {"hops_in_a_repeat": 4, "repeat_A": {"[01-1]": 0.84, "normal to [01-1]": 4.8}, "highest_hop": 4, "migration_barrier_eV": {"r²SCAN": 1.68, "PBEsol": 1.55, "RPBE": 1.45}}}], "result": {"in the perfect crystal": {"migration_barrier_eV": {"r²SCAN": 1.77, "PBEsol": 1.55, "RPBE": 1.49}}, "along [01-1]": {"migration_barrier_eV": {"r²SCAN": 1.68, "PBEsol": 1.55, "RPBE": 1.45}}, "along the normal to [01-1]": {"migration_barrier_eV": {"r²SCAN": 1.68, "PBEsol": 1.55, "RPBE": 1.45}}, "segregation_energy_eV_negative_if_bound": {"r²SCAN": -0.22, "PBEsol": -0.24, "RPBE": -0.24}, "easiest_top_over_the_lowest_state_in_the_perfect_crystal_eV": {"r²SCAN": 1.46, "PBEsol": 1.31, "RPBE": 1.21}, "easiest_direction_less_the_perfect_crystal_eV": {"r²SCAN": -0.09, "PBEsol": -0.01, "RPBE": -0.04}, "agreement": "In r²SCAN the migration barrier is lower along the boundary. In PBEsol and RPBE the difference is within 0.05 eV of zero. They span 0.08 eV, or 89% of the largest.", "with_the_segregation_energy_counted": {"about": "That difference plus the segregation energy is the change in the activation energy of the flux that this defect carries, while it's dilute and in equilibrium with the perfect crystal. A strongly bound one soon fills its sites, and then gains less. Another defect may carry more.", "easiest_direction_less_the_perfect_crystal_eV": {"r²SCAN": -0.31, "PBEsol": -0.24, "RPBE": -0.29}, "agreement": "The methods agree on the sign. In r²SCAN, PBEsol and RPBE that flux has a lower activation energy along the boundary. They span 0.07 eV, or 23% of the largest."}, "second_code": "On the same structures and the relaxations' k-points, r²SCAN gives the easiest route a migration barrier of 1.75 eV in our DFT code and 1.74 eV in VASP, 0% apart.", "log10_rates": {"about": "The common logarithm of (kT/h) exp(−E/kT), per second, with that migration barrier as E. The prefactor is assumed, and entropies and correlation are left out, so it may be off by a few powers of ten. It's for a defect that is already there.", "at_100_C": {"easiest direction": {"r²SCAN": -9.8, "PBEsol": -8.0, "RPBE": -6.7, "spread": 3.1}, "perfect crystal": {"r²SCAN": -11.0, "PBEsol": -8.0, "RPBE": -7.2, "spread": 3.8}}, "at_400_C": {"easiest direction": {"r²SCAN": 0.6, "PBEsol": 1.5, "RPBE": 2.3, "spread": 1.7}, "perfect crystal": {"r²SCAN": -0.1, "PBEsol": 1.5, "RPBE": 2.0, "spread": 2.1}}}}, "structures": {"of": "N as an interstitial, at the boundary, relaxed in r²SCAN", "cell_A": [[6.8402, -4.8015, 0.0], [1.689, 9.603, 0.0], [0.0, 0.0, 28.1067]], "boundary_at_z_A": 14.05, "symbols": "Cu Al Al Al Al Cu Cu Al Al Al Al Cu Cu Al Al Al Al Cu Cu Al Al Al Al Cu Cu Al Al Al Al Cu Cu Al Al Al Al Cu Cu Al Al Al Al Cu Cu Al Al Al Al Cu Cu Al Al Al Al Cu Cu Al Al Al Al Cu Cu Al Al Al Al Cu Cu Al Al Al Al Cu Cu Al Al Al Al Cu Cu Al Al Al Al Cu Cu Al Al Al Al Cu Cu Al Al Al Al Cu Cu Al Al Al Al Cu Cu Al Al Al Al Cu Cu Al Al Al Al Cu Cu Al Al Al Al Cu Cu Al Al Al Al Cu Cu Al Al Al Al Cu Cu Al Al Al Al Cu Cu Al Al Al Al Cu N", "lowest_form_A": [[1.46, 2.08, 0.71], [5.3, 4.05, 1.02], [6.82, 1.18, 1.32], [2.38, 4.43, 1.5], [3.8, 1.88, 1.7], [7.63, 3.55, 1.82], [1.59, 2.34, 26.37], [5.43, 0.67, 26.75], [0.71, 0.08, 27.03], [3.82, 3.08, 27.09], [7.02, 2.82, 27.39], [3.09, 0.71, 27.65], [2.31, 6.88, 0.71], [6.14, 8.85, 1.02], [7.67, 5.98, 1.32], [3.22, 9.23, 1.5], [4.64, 6.68, 1.7], [8.48, 8.35, 1.82], [2.43, 7.14, 26.37], [6.27, 5.47, 26.75], [1.55, 4.88, 27.03], [4.67, 7.88, 27.09], [7.87, 7.62, 27.39], [3.93, 5.51, 27.65], [5.33, 0.29, 3.05], [1.46, 2.05, 3.26], [3.85, 4.23, 3.67], [6.15, 2.61, 3.7], [8.48, 4.71, 4.0], [3.8, 1.75, 4.23], [2.3, 3.21, 5.4], [5.3, 0.22, 5.6], [7.65, 2.37, 5.92], [2.32, 0.74, 6.06], [4.65, 2.9, 6.34], [8.49, 4.7, 6.55], [6.15, 1.37, 7.71], [2.3, 3.14, 7.95], [3.81, 0.5, 8.29], [6.98, 3.69, 8.34], [0.81, 1.01, 8.68], [4.65, 2.83, 8.89], [3.16, 4.26, 10.1], [6.16, 1.3, 10.25], [0.79, 3.41, 10.49], [3.21, 1.79, 10.75], [5.53, 3.97, 11.01], [0.82, 0.94, 11.24], [7.01, 2.44, 12.32], [3.27, 4.3, 12.62], [7.85, 4.74, 12.98], [4.77, 1.69, 13.02], [1.47, 1.87, 13.4], [5.5, 4.06, 13.62], [7.09, 2.64, 14.76], [3.26, 0.7, 15.08], [1.62, 3.59, 15.48], [6.12, 0.32, 15.55], [4.74, 2.9, 15.77], [0.9, 1.19, 15.9], [3.2, 4.47, 17.12], [7.07, 2.72, 17.35], [4.69, 0.55, 17.75], [2.39, 2.15, 17.78], [0.06, 0.05, 18.09], [4.73, 3.02, 18.32], [6.24, 1.57, 19.49], [3.23, 4.57, 19.68], [0.9, 2.43, 20.0], [6.23, 4.04, 20.14], [3.88, 1.88, 20.43], [0.05, 0.1, 20.64], [2.4, 3.43, 21.8], [6.25, 1.66, 22.04], [4.74, 4.3, 22.37], [1.57, 1.11, 22.42], [7.73, 3.79, 22.77], [3.9, 1.97, 22.97], [5.39, 0.53, 24.18], [2.41, 3.5, 24.33], [7.73, 1.41, 24.62], [5.37, 3.0, 24.82], [3.07, 0.8, 25.1], [7.75, 3.89, 25.32], [6.17, 5.1, 3.06], [2.3, 6.85, 3.26], [4.69, 9.03, 3.67], [7.0, 7.41, 3.7], [9.33, 9.51, 4.0], [4.65, 6.56, 4.23], [3.14, 8.02, 5.39], [6.14, 5.02, 5.6], [8.49, 7.17, 5.92], [3.16, 5.55, 6.05], [5.5, 7.7, 6.34], [9.34, 9.49, 6.55], [6.99, 6.16, 7.71], [3.15, 7.95, 7.94], [4.65, 5.3, 8.28], [7.81, 8.5, 8.32], [1.67, 5.82, 8.66], [5.48, 7.63, 8.88], [4.0, 9.08, 10.08], [6.98, 6.09, 10.24], [1.67, 8.23, 10.53], [4.04, 6.61, 10.74], [6.35, 8.79, 11.0], [1.66, 5.77, 11.18], [7.78, 7.24, 12.28], [4.06, 8.99, 12.65], [8.86, 9.45, 13.02], [5.56, 6.51, 13.05], [2.45, 6.88, 13.28], [6.4, 8.87, 13.59], [7.81, 7.34, 14.8], [4.08, 5.57, 15.12], [2.55, 8.36, 15.44], [6.98, 5.07, 15.59], [5.56, 7.7, 15.79], [1.74, 6.04, 15.96], [4.06, 9.28, 17.15], [7.91, 7.51, 17.33], [5.52, 5.35, 17.77], [3.22, 6.96, 17.81], [0.88, 4.84, 18.09], [5.57, 7.82, 18.33], [7.09, 6.37, 19.48], [4.08, 9.36, 19.7], [1.73, 7.23, 20.02], [7.07, 8.84, 20.13], [4.72, 6.68, 20.43], [0.89, 4.9, 20.64], [3.24, 8.23, 21.81], [7.09, 6.46, 22.03], [5.58, 9.1, 22.37], [2.41, 5.91, 22.43], [8.58, 8.59, 22.77], [4.75, 6.77, 22.98], [6.24, 5.33, 24.18], [3.26, 8.3, 24.33], [8.58, 6.21, 24.61], [6.21, 7.8, 24.82], [3.91, 5.6, 25.1], [8.59, 8.69, 25.32], [1.86, 3.67, 13.64]], "top_of_the_easiest_route_A": [[1.46, 2.08, 0.71], [5.3, 4.05, 1.02], [6.82, 1.18, 1.32], [2.38, 4.43, 1.5], [3.8, 1.88, 1.7], [7.63, 3.55, 1.82], [1.59, 2.34, 26.37], [5.43, 0.67, 26.75], [0.71, 0.08, 27.03], [3.82, 3.08, 27.09], [7.02, 2.82, 27.39], [3.09, 0.71, 27.65], [2.31, 6.88, 0.71], [6.14, 8.85, 1.02], [7.67, 5.98, 1.32], [3.22, 9.23, 1.5], [4.64, 6.68, 1.7], [8.48, 8.35, 1.82], [2.43, 7.14, 26.37], [6.27, 5.47, 26.75], [1.55, 4.88, 27.03], [4.67, 7.88, 27.09], [7.87, 7.62, 27.39], [3.93, 5.51, 27.65], [5.32, 0.29, 3.05], [1.45, 2.05, 3.26], [3.84, 4.23, 3.68], [6.14, 2.61, 3.7], [8.47, 4.71, 4.0], [3.79, 1.76, 4.23], [2.28, 3.21, 5.39], [5.28, 0.22, 5.6], [7.62, 2.37, 5.93], [2.29, 0.75, 6.04], [4.63, 2.9, 6.33], [8.47, 4.69, 6.55], [6.1, 1.36, 7.7], [2.27, 3.15, 7.94], [3.77, 0.51, 8.28], [6.94, 3.69, 8.33], [0.78, 1.02, 8.68], [4.61, 2.85, 8.88], [3.12, 4.29, 10.1], [6.07, 1.32, 10.24], [0.78, 3.4, 10.54], [3.15, 1.8, 10.72], [5.43, 4.0, 11.05], [0.77, 0.95, 11.23], [6.94, 2.44, 12.3], [3.06, 4.11, 12.65], [7.82, 4.76, 12.95], [4.67, 1.76, 13.02], [1.48, 2.02, 13.33], [5.56, 4.05, 13.63], [7.15, 2.68, 14.78], [3.22, 0.77, 15.08], [1.72, 3.59, 15.45], [6.2, 0.37, 15.55], [4.79, 2.88, 15.8], [0.89, 1.24, 15.89], [3.24, 4.46, 17.18], [7.11, 2.73, 17.35], [4.73, 0.57, 17.74], [2.4, 2.17, 17.82], [0.08, 0.08, 18.08], [4.77, 3.02, 18.35], [6.28, 1.57, 19.49], [3.27, 4.57, 19.71], [0.92, 2.44, 20.03], [6.27, 4.04, 20.15], [3.92, 1.88, 20.45], [0.08, 0.1, 20.63], [2.42, 3.44, 21.82], [6.27, 1.65, 22.04], [4.76, 4.3, 22.37], [1.59, 1.11, 22.42], [7.76, 3.79, 22.77], [3.92, 1.97, 22.98], [5.41, 0.53, 24.18], [2.43, 3.5, 24.34], [7.75, 1.41, 24.61], [5.38, 3.01, 24.83], [3.08, 0.8, 25.1], [7.76, 3.89, 25.31], [6.16, 5.1, 3.05], [2.29, 6.85, 3.26], [4.69, 9.03, 3.67], [6.99, 7.41, 3.7], [9.32, 9.52, 4.0], [4.64, 6.56, 4.24], [3.12, 8.01, 5.39], [6.13, 5.02, 5.6], [8.47, 7.17, 5.92], [3.13, 5.55, 6.05], [5.48, 7.71, 6.34], [9.31, 9.49, 6.55], [6.97, 6.16, 7.71], [3.12, 7.95, 7.94], [4.62, 5.3, 8.28], [7.79, 8.49, 8.33], [1.61, 5.82, 8.65], [5.46, 7.63, 8.88], [3.96, 9.1, 10.06], [6.94, 6.09, 10.25], [1.62, 8.22, 10.52], [3.97, 6.62, 10.69], [6.28, 8.8, 11.0], [1.55, 5.74, 11.14], [7.74, 7.27, 12.3], [3.97, 9.03, 12.64], [8.6, 9.54, 12.91], [5.46, 6.49, 12.99], [2.36, 6.96, 13.18], [6.26, 8.89, 13.58], [7.94, 7.56, 14.76], [4.28, 5.56, 15.32], [2.56, 8.43, 15.43], [7.01, 5.17, 15.55], [5.62, 7.8, 15.78], [1.78, 6.03, 15.96], [4.09, 9.34, 17.15], [7.94, 7.55, 17.33], [5.59, 5.35, 17.8], [3.29, 6.98, 17.76], [0.92, 4.85, 18.11], [5.61, 7.85, 18.32], [7.12, 6.39, 19.49], [4.11, 9.39, 19.69], [1.79, 7.22, 19.99], [7.1, 8.86, 20.13], [4.76, 6.7, 20.42], [0.92, 4.91, 20.66], [3.26, 8.24, 21.8], [7.12, 6.46, 22.03], [5.61, 9.11, 22.37], [2.43, 5.92, 22.43], [8.6, 8.59, 22.78], [4.77, 6.77, 22.97], [6.25, 5.33, 24.17], [3.27, 8.3, 24.33], [8.59, 6.21, 24.61], [6.22, 7.81, 24.82], [3.92, 5.61, 25.1], [8.6, 8.69, 25.32], [3.19, 5.49, 13.87]]}, "run_times": ["search for forms and paths on the learned potential PET-MAD (145 atoms): 2,425 s on 16 vCPUs (Intel Xeon).", "r²SCAN relaxations of forms, paths and saddles in our DFT code, 11 runs (97 to 145 atoms): 342 to 1,161 s each on 8 vCPUs (AMD EPYC, Intel Xeon).", "search for forms and paths on the learned potential PET-MAD, 7 runs (97 to 145 atoms): 3 to 689 s each on 8 vCPUs (AMD EPYC, Intel Xeon).", "r²SCAN single point, with a search for lower electronic states, in our DFT code, 9 runs (144 to 145 atoms): 34 to 56 s each on one H100.", "PBEsol stresses of the perfect crystal, for its lattice, in our DFT code (6 atoms): 51 s on 16 vCPUs (AMD EPYC).", "PBEsol single point, with a search for lower electronic states, in our DFT code, 3 runs (144 to 145 atoms): 19 to 21 s each on one H100.", "RPBE stresses of the perfect crystal, for its lattice, in our DFT code (6 atoms): 49 s on 16 vCPUs (AMD EPYC).", "RPBE single point, with a search for lower electronic states, in our DFT code, 3 runs (144 to 145 atoms): 21 to 28 s each on one H100.", "r²SCAN single point, with a search for lower electronic states, in our DFT code, 3 runs (96 to 97 atoms): 465 to 749 s each on 8 vCPUs (AMD EPYC, AMD EPYC 9755, Intel Xeon).", "PBEsol single point, with a search for lower electronic states, in our DFT code, 3 runs (96 to 97 atoms): 169 to 261 s each on 8 vCPUs (AMD EPYC).", "RPBE single point, with a search for lower electronic states, in our DFT code, 3 runs (96 to 97 atoms): 230 to 461 s each on 8 vCPUs (AMD EPYC, Intel Xeon)."]}